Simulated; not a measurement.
{"material": "Fm-3m Th(100) on P6₃mc ZnS(10-10) [4H polytype]", "family": "metals on semiconductors and insulators", "design": {"substrate": "ZnS P6_3mc", "film": "Th", "fit": 1}, "method": "One abrupt interface between two stoichiometric slabs in vacuum, at 0 K, with the film strained to the substrate. Indices are on the axes of each space group's standard setting. Each crystal was relaxed beforehand in r²SCAN+rVV10 in VASP. The learned potential PET-MAD ranked its faces and endings, and with D3 chose the arrangement, and but for magnetic metals and some other magnets set the film's thinning and inner displacements and each slab's far face, which DFT holds as they are. r²SCAN+rVV10 in our DFT code (PAW, 480 eV, dipole correction) relaxed up to 6 Å on each side of the interface, and the same atoms of each slab alone, for up to three pairs of endings. The values are those of the pair with the highest work of separation less the cost of its two cuts, which is the potential's less what the bare slabs gain in DFT. Band edges are those of the unstrained bulk crystals in HSE06, plus any spin–orbit shift from r²SCAN in VASP, lined up by the atoms' potentials in each slab's middle, and followed to the interface along any field there.", "check_against_measurements": {"summary": "The barriers were compared with published measurements on 249 pairs, whatever face was measured and with a pair's two barriers related by its measured gap, and were 0.45 eV off for electrons and 0.53 for holes (root mean square), with the largest misses on wide gaps. Their differences between two substrates under one metal beat predicting none, though for electrons only narrowly without the gaps of over 5 eV, but those between two metals on one substrate didn't: they were 0.44 eV off against 0.38, though 70% of those measured at 0.2 eV or more had the right sign. The works were compared with those of 62 pairs, mostly from liquid drops on ceramics or glass and then raised by 28% (the median by which the solid metals' calculated surface energies exceed their liquids' measured surface tensions), and were 0.76 J/m² too high on average, most of all on nitrides, SiC and diamond, and their differences were worse than predicting none (1.04 against 0.54 J/m²). The dipole is unchecked. Where two metals' barriers were calculated to differ by 0.65 eV or more, the measured difference was typically a third of that, so a ranking of metals is the calculation's, and may not hold in real contacts. The 25 electron barriers that were calculated at 0.6 eV or less, with 1.5 eV or more for holes, were 0.5 eV too low on average. About a fifth of the library was added after this comparison: most of its magnets, ordered alloys and semimetals, every crystal of over 24 atoms, and those with Pr, Nd or a noble gas. Eleven electron barriers with those metals, seven of them Cr's, were then 0.77 eV off, or 0.43 without Cr on BN, which was 2.2 eV too low. Three more were stopped unfinished.", "properties": {"electron barrier": {"bar": "missed, with an error in a change of substrate of 0.63 eV, against a bar of 0.40 and 1.31 for predicting no change", "least_change_taken_as_resolved": "0.65 eV"}, "hole barrier": {"bar": "missed, with an error in a change of substrate of 0.80 eV, against a bar of 0.40 and 1.71 for predicting no change", "least_change_taken_as_resolved": "0.8 eV"}}, "failed": {"a barrier's change between two metals on one substrate": "an error of 0.44 eV, against a bar of 0.40 and 0.38 for predicting no change", "work of separation": "an error in a change of 1.04 J/m², against a bar of 0.45 and 0.54 for predicting no change"}}, "known_limit": "Against measurements of liquid metals on crystals with a gap, this method's works of separation did worse than predicting no change. They are those of ideal, clean faces, and can be many times the measured ones, above all on diamond, SiC and nitrides.", "warnings": ["Nothing tests how far the two crystals would react in time, or whether this interface could be grown. Other faces, endings or oxygen contents can give very different values."], "caution": "Some of these results are doubtful; see the notes after them.", "substrate": {"formula": "ZnS", "space_group": "P6_3mc", "lattice_lengths_A": [3.796, 3.796, 12.425], "face": "(10-10)", "cells_in_the_ending": 1, "outer_planes_before_relaxing": "ZnS, Zn₂S₂ at 1.1 Å, ZnS at 2.2 Å", "on_the_relaxed_bare_face": "each element's outermost atom lies at a depth of 0.0 Å for S and 0.7 Å for Zn", "hse06_gap_eV": 3.44, "r2scan_rvv10_gap_without_spin_orbit_coupling_eV": 2.73, "spin_orbit_coupling_included": true, "bare_ionisation_energy_eV": 6.83, "bare_electron_affinity_eV": 3.39}, "film": {"formula": "Th", "space_group": "Fm-3m", "lattice_lengths_A": [5.022, 5.022, 5.022], "face": "(100)", "cells_in_the_ending": 1, "outer_planes_before_relaxing": "Th, Th at 2.5 Å", "note": "The lattice lengths are the unstrained crystal's, and the bare levels the strained film's.", "bare_work_function_eV": 3.46}, "fit": "11 cells of Th(100) on 3 of ZnS(10-10), with [012] along [1-210], in 141.5 Å² and 199 atoms; the film is strained by +2.6% and −0.6% in the plane and −0.8% along its normal", "values": {"electron_barrier_eV": 0.8, "hole_barrier_eV": 2.64, "work_of_separation_J_per_m2": 1.8, "shortest_distance_across_A": 2.71, "interface_dipole_eV": -0.73}, "standard_errors": {}, "definitions": {"electron_barrier_eV": "The substrate's conduction edge less the Fermi level.", "hole_barrier_eV": "The Fermi level less the substrate's valence edge.", "work_of_separation_J_per_m2": "The energy to part the interface into two relaxed slabs, with the film still strained.", "shortest_distance_across_A": "The shortest distance between an atom of the substrate and one of the film.", "interface_dipole_eV": "How far joining raises the film's levels against the substrate's, from where a common vacuum level puts them."}, "search": ["the learned potential PET-MAD, with D3's dispersion, relaxed 32 placings, and has a work of separation of 1.83 J/m² for this one", "ZnS ends, before relaxing and in one cell of its face, in ZnS, Zn₂S₂ at 1.1 Å, ZnS at 2.2 Å", "this ZnS is the 4H polytype, with four planes of anions to a repeat"], "other_endings": [], "bonding": "shortest distance across 2.71 Å (Th–S, the film's atom first); contacts within 1.17 times their covalent radii and 0.7 Å of both atoms' shortest: Th–S 17.7 per nm² at 2.71–3.41 Å, Th–Zn 19.8 per nm² at 2.87–3.71 Å", "structure": {"cell_A": [[-11.388, 0.0, 0.0], [-3.796, -12.425, 0.0], [0.0, 0.0, 43.2]], "symbols": "Zn S Zn Zn S S Zn S Zn S Zn Zn S S Zn S Zn S Zn Zn S S Zn S Zn S Zn Zn S S Zn S Zn S Zn Zn S S Zn S Zn S Zn Zn S S Zn S Zn S Zn Zn S S Zn S Zn S Zn Zn S S Zn S Zn S Zn Zn S S Zn S Zn S Zn Zn S S Zn S Zn S Zn Zn S S Zn S Zn S Zn Zn S S Zn S Zn S Zn Zn S S Zn S Zn S Zn Zn S S Zn S Zn S Zn Zn S S Zn S Zn S Zn Zn S S Zn S Zn S Zn Zn S S Zn S Zn S Zn Zn S S Zn S Th Th Th Th Th Th Th Th Th Th Th Th Th Th Th Th Th Th Th Th Th Th Th Th Th Th Th Th Th Th Th Th Th Th Th Th Th Th Th Th Th Th Th Th Th Th Th Th Th Th Th Th Th Th Th", "substrate_atoms": 144, "positions_from_the_learned_potential_A": [[-11.39, -9.76, 7.3], [-11.39, -11.8, 6.62], [-9.49, -0.19, 7.68], [-9.49, -6.42, 8.43], [-9.49, -2.47, 7.75], [-9.49, -8.59, 7.85], [-7.59, -2.88, 8.9], [-7.6, -5.4, 9.0], [-9.49, -9.45, 10.13], [-9.49, -11.73, 10.0], [-11.39, -0.02, 11.15], [-11.39, -6.23, 11.21], [-11.39, -2.34, 11.18], [-11.39, -8.56, 11.14], [-9.49, -3.11, 12.26], [-9.49, -5.44, 12.26], [-11.39, -9.32, 13.35], [-11.39, -11.65, 13.35], [-9.49, -0.0, 14.45], [-9.49, -6.22, 14.45], [-9.49, -2.33, 14.45], [-9.49, -8.54, 14.45], [-7.59, -3.11, 15.54], [-7.59, -5.44, 15.54], [-9.49, -9.32, 16.64], [-9.49, -11.65, 16.64], [-11.39, -0.0, 17.73], [-11.39, -6.22, 17.73], [-11.39, -2.33, 17.73], [-11.39, -8.54, 17.73], [-9.49, -3.11, 18.83], [-9.49, -5.44, 18.83], [-11.39, -9.32, 19.93], [-11.39, -11.65, 19.93], [-13.28, -12.41, 21.06], [-9.44, -6.21, 20.99], [-9.53, -2.31, 21.02], [-9.48, -8.53, 21.06], [-7.68, -3.04, 22.23], [-7.57, -5.41, 22.12], [-9.46, -9.38, 23.19], [-9.4, -11.68, 23.19], [-11.14, -0.12, 24.62], [-11.39, -6.25, 24.03], [-11.75, -2.33, 24.16], [-11.32, -8.6, 24.5], [-11.29, -0.17, 27.08], [-9.52, -5.4, 25.2], [-7.59, -9.76, 7.3], [-7.6, -11.8, 6.62], [-5.7, -0.19, 7.68], [-5.7, -6.42, 8.43], [-5.7, -2.47, 7.75], [-5.7, -8.59, 7.85], [-3.8, -2.88, 8.9], [-3.8, -5.4, 9.0], [-5.7, -9.45, 10.13], [-5.7, -11.73, 10.0], [-7.59, -0.02, 11.15], [-7.59, -6.23, 11.21], [-7.59, -2.34, 11.18], [-7.59, -8.56, 11.14], [-5.69, -3.11, 12.26], [-5.69, -5.44, 12.26], [-7.59, -9.32, 13.35], [-7.59, -11.65, 13.35], [-5.69, -0.0, 14.45], [-5.69, -6.22, 14.45], [-5.69, -2.33, 14.45], [-5.69, -8.54, 14.45], [-3.8, -3.11, 15.54], [-3.8, -5.44, 15.54], [-5.69, -9.32, 16.64], [-5.69, -11.65, 16.64], [-7.59, -0.0, 17.73], [-7.59, -6.22, 17.73], [-7.59, -2.33, 17.73], [-7.59, -8.54, 17.73], [-5.69, -3.11, 18.83], [-5.69, -5.44, 18.83], [-7.59, -9.32, 19.93], [-7.59, -11.65, 19.93], [-5.7, -0.04, 20.99], [-5.7, -6.18, 21.0], [-5.77, -2.36, 21.07], [-5.69, -8.5, 21.02], [-3.85, -3.09, 22.14], [-3.78, -5.46, 22.09], [-5.66, -9.35, 23.11], [-5.61, -11.65, 23.29], [-11.1, -12.28, 24.71], [-7.55, -6.31, 24.21], [-8.02, -2.28, 24.4], [-7.53, -8.67, 24.49], [-6.02, -2.4, 25.44], [-5.58, -5.85, 25.49], [-3.8, -9.76, 7.3], [-3.8, -11.8, 6.62], [-1.9, -0.19, 7.68], [-13.29, -6.42, 8.43], [-1.9, -2.47, 7.75], [-13.29, -8.59, 7.85], [-11.39, -2.88, 8.9], [-11.39, -5.4, 9.0], [-13.29, -9.45, 10.13], [-13.29, -11.73, 10.0], [-3.8, -0.02, 11.15], [-3.8, -6.23, 11.21], [-3.8, -2.34, 11.18], [-3.8, -8.56, 11.14], [-1.9, -3.11, 12.26], [-1.9, -5.44, 12.26], [-3.8, -9.32, 13.35], [-3.8, -11.65, 13.35], [-1.9, -0.0, 14.45], [-13.29, -6.22, 14.45], [-1.9, -2.33, 14.45], [-13.29, -8.54, 14.45], [-11.39, -3.11, 15.54], [-11.39, -5.44, 15.54], [-13.29, -9.32, 16.64], [-13.29, -11.65, 16.64], [-3.8, -0.0, 17.73], [-3.8, -6.22, 17.73], [-3.8, -2.33, 17.73], [-3.8, -8.54, 17.73], [-1.9, -3.11, 18.83], [-1.9, -5.44, 18.83], [-3.8, -9.32, 19.93], [-3.8, -11.65, 19.93], [-5.7, -12.42, 21.05], [-1.92, -6.24, 20.96], [-1.98, -2.32, 21.0], [-13.28, -8.55, 21.04], [-11.45, -3.07, 22.06], [-11.39, -5.42, 21.97], [-13.22, -9.38, 23.16], [-13.14, -11.66, 23.32], [-3.82, -0.01, 24.59], [-3.69, -6.35, 24.15], [-3.98, -2.48, 24.37], [-3.69, -8.73, 24.52], [-2.15, -1.22, 26.25], [-1.8, -5.57, 25.45], [-9.81, -9.58, 36.58], [-7.57, -10.72, 34.3], [-9.82, -9.59, 32.01], [-7.47, -10.69, 29.54], [-9.5, -10.0, 26.59], [-4.98, -0.54, 36.58], [-2.74, -1.68, 34.3], [-4.99, -0.55, 32.01], [-2.23, -1.59, 29.25], [-4.87, -0.57, 27.58], [-7.4, -5.06, 36.58], [-5.16, -6.2, 34.3], [-7.4, -5.07, 32.01], [-5.21, -6.14, 29.76], [-7.61, -4.75, 27.3], [-6.36, -8.45, 36.58], [-4.12, -9.59, 34.3], [-6.37, -8.46, 32.01], [-4.03, -9.9, 29.34], [-6.69, -7.94, 27.4], [-5.33, -11.84, 36.58], [-10.68, -0.55, 34.3], [-5.33, -11.85, 32.01], [-10.49, -0.6, 29.82], [-5.63, -10.56, 26.08], [-3.95, -3.93, 36.58], [-1.71, -5.07, 34.3], [-3.95, -3.94, 32.01], [-1.68, -5.07, 29.6], [-3.81, -3.94, 26.92], [-2.91, -7.32, 36.58], [-12.06, -8.46, 34.3], [-2.92, -7.33, 32.01], [-12.2, -8.52, 29.6], [-3.29, -7.43, 27.25], [-13.26, -10.71, 36.58], [-11.02, -11.84, 34.3], [-13.27, -10.72, 32.01], [-11.09, -11.59, 29.55], [-13.08, -10.36, 26.38], [-11.88, -2.8, 36.58], [-9.64, -3.94, 34.3], [-11.89, -2.81, 32.01], [-9.73, -3.98, 29.63], [-11.21, -3.34, 26.59], [-10.85, -6.19, 36.58], [-8.61, -7.33, 34.3], [-10.85, -6.2, 32.01], [-8.84, -7.45, 29.71], [-11.03, -6.86, 27.16], [-8.43, -1.67, 36.58], [-6.19, -2.81, 34.3], [-8.44, -1.68, 32.01], [-6.03, -2.78, 29.69], [-8.29, -1.37, 27.23]], "relaxed_positions_A": [[-11.39, -9.76, 7.3], [-11.39, -11.8, 6.62], [-9.49, -0.19, 7.68], [-9.49, -6.42, 8.43], [-9.49, -2.47, 7.75], [-9.49, -8.59, 7.85], [-7.59, -2.88, 8.9], [-7.6, -5.4, 9.0], [-9.49, -9.45, 10.13], [-9.49, -11.73, 10.0], [-11.39, -0.02, 11.15], [-11.39, -6.23, 11.21], [-11.39, -2.34, 11.18], [-11.39, -8.56, 11.14], [-9.49, -3.11, 12.26], [-9.49, -5.44, 12.26], [-11.39, -9.32, 13.35], [-11.39, -11.65, 13.35], [-9.49, -0.0, 14.45], [-9.49, -6.22, 14.45], [-9.49, -2.33, 14.45], [-9.49, -8.54, 14.45], [-7.59, -3.11, 15.54], [-7.59, -5.44, 15.54], [-9.49, -9.32, 16.64], [-9.49, -11.65, 16.64], [-11.39, -0.0, 17.73], [-11.39, -6.22, 17.73], [-11.39, -2.33, 17.73], [-11.39, -8.54, 17.73], [-9.49, -3.11, 18.83], [-9.49, -5.44, 18.83], [-11.39, -9.32, 19.93], [-11.39, -11.65, 19.93], [-13.28, -12.4, 21.08], [-9.44, -6.22, 21.0], [-9.52, -2.31, 21.0], [-9.48, -8.54, 21.06], [-7.66, -3.03, 22.22], [-7.58, -5.41, 22.13], [-9.46, -9.39, 23.22], [-9.39, -11.69, 23.22], [-11.21, -0.11, 24.52], [-11.4, -6.26, 24.05], [-11.71, -2.34, 24.16], [-11.32, -8.6, 24.52], [-11.29, -0.19, 27.0], [-9.54, -5.33, 25.19], [-7.59, -9.76, 7.3], [-7.6, -11.8, 6.62], [-5.7, -0.19, 7.68], [-5.7, -6.42, 8.43], [-5.7, -2.47, 7.75], [-5.7, -8.59, 7.85], [-3.8, -2.88, 8.9], [-3.8, -5.4, 9.0], [-5.7, -9.45, 10.13], [-5.7, -11.73, 10.0], [-7.59, -0.02, 11.15], [-7.59, -6.23, 11.21], [-7.59, -2.34, 11.18], [-7.59, -8.56, 11.14], [-5.69, -3.11, 12.26], [-5.69, -5.44, 12.26], [-7.59, -9.32, 13.35], [-7.59, -11.65, 13.35], [-5.69, -0.0, 14.45], [-5.69, -6.22, 14.45], [-5.69, -2.33, 14.45], [-5.69, -8.54, 14.45], [-3.8, -3.11, 15.54], [-3.8, -5.44, 15.54], [-5.69, -9.32, 16.64], [-5.69, -11.65, 16.64], [-7.59, -0.0, 17.73], [-7.59, -6.22, 17.73], [-7.59, -2.33, 17.73], [-7.59, -8.54, 17.73], [-5.69, -3.11, 18.83], [-5.69, -5.44, 18.83], [-7.59, -9.32, 19.93], [-7.59, -11.65, 19.93], [-5.7, -0.01, 21.04], [-5.71, -6.17, 21.02], [-5.75, -2.34, 21.04], [-5.69, -8.5, 21.01], [-3.84, -3.09, 22.15], [-3.78, -5.45, 22.07], [-5.67, -9.33, 23.12], [-5.61, -11.63, 23.27], [-11.14, -12.24, 24.72], [-7.58, -6.32, 24.24], [-8.0, -2.25, 24.37], [-7.55, -8.66, 24.49], [-6.02, -2.46, 25.42], [-5.6, -5.82, 25.47], [-3.8, -9.76, 7.3], [-3.8, -11.8, 6.62], [-1.9, -0.19, 7.68], [-13.29, -6.42, 8.43], [-1.9, -2.47, 7.75], [-13.29, -8.59, 7.85], [-11.39, -2.88, 8.9], [-11.39, -5.4, 9.0], [-13.29, -9.45, 10.13], [-13.29, -11.73, 10.0], [-3.8, -0.02, 11.15], [-3.8, -6.23, 11.21], [-3.8, -2.34, 11.18], [-3.8, -8.56, 11.14], [-1.9, -3.11, 12.26], [-1.9, -5.44, 12.26], [-3.8, -9.32, 13.35], [-3.8, -11.65, 13.35], [-1.9, -0.0, 14.45], [-13.29, -6.22, 14.45], [-1.9, -2.33, 14.45], [-13.29, -8.54, 14.45], [-11.39, -3.11, 15.54], [-11.39, -5.44, 15.54], [-13.29, -9.32, 16.64], [-13.29, -11.65, 16.64], [-3.8, -0.0, 17.73], [-3.8, -6.22, 17.73], [-3.8, -2.33, 17.73], [-3.8, -8.54, 17.73], [-1.9, -3.11, 18.83], [-1.9, -5.44, 18.83], [-3.8, -9.32, 19.93], [-3.8, -11.65, 19.93], [-5.69, -12.42, 21.05], [-1.91, -6.24, 20.97], [-1.97, -2.32, 21.0], [-13.28, -8.55, 21.04], [-11.43, -3.08, 22.06], [-11.39, -5.43, 21.97], [-13.23, -9.37, 23.18], [-13.16, -11.65, 23.3], [-3.77, -0.04, 24.6], [-3.69, -6.31, 24.16], [-3.96, -2.49, 24.36], [-3.71, -8.69, 24.47], [-2.2, -1.17, 26.47], [-1.81, -5.55, 25.47], [-9.82, -9.54, 36.72], [-7.58, -10.68, 34.45], [-9.82, -9.55, 32.15], [-7.52, -10.7, 29.62], [-9.62, -9.93, 26.75], [-4.99, -0.5, 36.72], [-2.75, -1.64, 34.45], [-4.99, -0.51, 32.15], [-2.42, -1.61, 29.46], [-4.95, -0.47, 27.49], [-7.4, -5.02, 36.72], [-5.16, -6.16, 34.45], [-7.41, -5.03, 32.15], [-5.18, -6.1, 29.8], [-7.62, -4.79, 27.31], [-6.37, -8.41, 36.72], [-4.13, -9.55, 34.45], [-6.37, -8.42, 32.15], [-4.15, -9.71, 29.5], [-6.62, -7.97, 27.42], [-5.33, -11.8, 36.72], [-10.68, -0.51, 34.45], [-5.34, -11.81, 32.15], [-10.55, -0.5, 29.75], [-5.61, -10.56, 26.12], [-3.95, -3.89, 36.72], [-1.71, -5.03, 34.45], [-3.96, -3.9, 32.15], [-1.68, -5.05, 29.71], [-3.82, -3.89, 26.98], [-2.92, -7.28, 36.72], [-12.06, -8.42, 34.45], [-2.92, -7.29, 32.15], [-12.12, -8.55, 29.63], [-3.24, -7.47, 27.23], [-13.27, -10.67, 36.72], [-11.03, -11.81, 34.45], [-13.27, -10.68, 32.15], [-11.07, -11.7, 29.74], [-13.12, -10.37, 26.45], [-11.89, -2.76, 36.72], [-9.65, -3.9, 34.45], [-11.89, -2.77, 32.15], [-9.67, -3.89, 29.68], [-11.3, -3.26, 26.67], [-10.85, -6.15, 36.72], [-8.61, -7.29, 34.45], [-10.86, -6.16, 32.15], [-8.75, -7.41, 29.76], [-10.97, -6.74, 27.19], [-8.44, -1.63, 36.72], [-6.2, -2.77, 34.45], [-8.44, -1.64, 32.15], [-6.1, -2.75, 29.79], [-8.27, -1.37, 27.21]], "largest_force_eV_per_A": 0.076}, "notes_on_the_results": {"warnings": ["The joined cell has rearranged, moving an atom of Zn in ZnS by 3.8 Å and an atom of Th in Th by 1.7 Å, and another search could end elsewhere.", "The crystals have begun to react or mix, and the values include that. These atoms have lost at least half of their shortest bonds to their own crystal, and are bonded to the other: 1 S of ZnS (from Zn to Th) and 2 Zn of ZnS (from S to Th)."]}, "run_times": ["structure search with the learned potential PET-MAD and D3 (199 atoms): 477 s on 16 vCPUs (AMD EPYC).", "r²SCAN+rVV10 potentials and edges of a bulk crystal in our DFT code (8 atoms): 7 s on 16 vCPUs (AMD EPYC).", "HSE06 band edges of a bulk crystal in our DFT code (8 atoms): 20 s on 16 vCPUs (Intel Xeon).", "r²SCAN+rVV10 relaxation of a slab in our DFT code (199 atoms): 7,028 s on 16 vCPUs (AMD EPYC).", "r²SCAN+rVV10 relaxation of a slab in our DFT code, 3 runs (55 to 199 atoms): 358 to 13,795 s each on 16 vCPUs (AMD EPYC, Intel Xeon).", "r²SCAN+rVV10 single point of a slab in our DFT code (199 atoms): 5,754 s on 60 vCPUs (Intel Xeon).", "r²SCAN+rVV10 relaxation of a slab in our DFT code (144 atoms): 126 s on 16 vCPUs (AMD EPYC).", "r²SCAN+rVV10 single point of a slab in our DFT code (144 atoms): 302 s on 60 vCPUs (Intel Xeon).", "r²SCAN+rVV10 single point of a slab in our DFT code (55 atoms): 579 s on 16 vCPUs (AMD EPYC)."]}